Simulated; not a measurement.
{"material": "Pm-3m NiAl(110) on I-42d CuGaTe₂(110)", "family": "metals on semiconductors and insulators", "design": {"substrate": "CuGaTe2", "film": "NiAl", "fit": 1}, "method": "One abrupt interface between two stoichiometric slabs in vacuum, at 0 K, with the film strained to the substrate. Indices are on the axes of each space group's standard setting. Each crystal was relaxed beforehand in r²SCAN+rVV10 in VASP. The learned potential PET-MAD ranked its faces and endings, and with D3 chose the arrangement, and but for magnetic metals and some other magnets set the film's thinning and inner displacements and each slab's far face, which DFT holds as they are. r²SCAN+rVV10 in our DFT code (PAW, 480 eV, dipole correction) relaxed up to 6 Å on each side of the interface, and the same atoms of each slab alone, for up to three pairs of endings. The values are those of the pair with the highest work of separation less the cost of its two cuts, which is the potential's less what the bare slabs gain in DFT. Band edges are those of the unstrained bulk crystals in HSE06, plus any spin–orbit shift from r²SCAN in VASP, lined up by the atoms' potentials in each slab's middle, and followed to the interface along any field there.", "check_against_measurements": {"summary": "The barriers were compared with published measurements on 249 pairs, whatever face was measured and with a pair's two barriers related by its measured gap, and were 0.45 eV off for electrons and 0.53 for holes (root mean square), with the largest misses on wide gaps. Their differences between two substrates under one metal beat predicting none, though for electrons only narrowly without the gaps of over 5 eV, but those between two metals on one substrate didn't: they were 0.44 eV off against 0.38, though 70% of those measured at 0.2 eV or more had the right sign. The works were compared with those of 62 pairs, mostly from liquid drops on ceramics or glass and then raised by 28% (the median by which the solid metals' calculated surface energies exceed their liquids' measured surface tensions), and were 0.76 J/m² too high on average, most of all on nitrides, SiC and diamond, and their differences were worse than predicting none (1.04 against 0.54 J/m²). The dipole is unchecked. Where two metals' barriers were calculated to differ by 0.65 eV or more, the measured difference was typically a third of that, so a ranking of metals is the calculation's, and may not hold in real contacts. The 25 electron barriers that were calculated at 0.6 eV or less, with 1.5 eV or more for holes, were 0.5 eV too low on average. About a fifth of the library was added after this comparison: most of its magnets, ordered alloys and semimetals, every crystal of over 24 atoms, and those with Pr, Nd or a noble gas. Eleven electron barriers with those metals, seven of them Cr's, were then 0.77 eV off, or 0.43 without Cr on BN, which was 2.2 eV too low. Three more were stopped unfinished.", "properties": {"electron barrier": {"bar": "missed, with an error in a change of substrate of 0.63 eV, against a bar of 0.40 and 1.31 for predicting no change", "least_change_taken_as_resolved": "0.65 eV"}, "hole barrier": {"bar": "missed, with an error in a change of substrate of 0.80 eV, against a bar of 0.40 and 1.71 for predicting no change", "least_change_taken_as_resolved": "0.8 eV"}}, "failed": {"a barrier's change between two metals on one substrate": "an error of 0.44 eV, against a bar of 0.40 and 0.38 for predicting no change", "work of separation": "an error in a change of 1.04 J/m², against a bar of 0.45 and 0.54 for predicting no change"}}, "known_limit": "Against measurements of liquid metals on crystals with a gap, this method's works of separation did worse than predicting no change. They are those of ideal, clean faces, and can be many times the measured ones, above all on diamond, SiC and nitrides. Our DFT code often warns that a k-mesh, which is shifted off Γ, lacks the crystal's symmetry. For 107 bulk crystals with that warning, the HSE06 gaps were within 0.1 eV of VASP's. Its effect on the slabs is untested.", "warnings": ["Nothing tests how far the two crystals would react in time, or whether this interface could be grown. Other faces, endings or oxygen contents can give very different values."], "caution": "Some of these results are doubtful; see the notes after them.", "substrate": {"formula": "CuGaTe2", "space_group": "I-42d", "lattice_lengths_A": [6.003, 6.003, 11.971], "face": "(110)", "cells_in_the_ending": 1, "outer_planes_before_relaxing": "CuGaTe₂, CuGaTe₂ at 2.2 Å", "on_the_relaxed_bare_face": "each element's outermost atom lies at a depth of 0.0 Å for Te, 0.9 Å for Ga and 0.9 Å for Cu", "hse06_gap_eV": 1.2, "r2scan_rvv10_gap_without_spin_orbit_coupling_eV": 0.78, "spin_orbit_coupling_included": true, "bare_ionisation_energy_eV": 4.98, "bare_electron_affinity_eV": 3.78}, "film": {"formula": "NiAl", "space_group": "Pm-3m", "lattice_lengths_A": [2.857, 2.857, 2.857], "face": "(110)", "cells_in_the_ending": 1, "outer_planes_before_relaxing": "NiAl, NiAl at 2.0 Å", "on_the_relaxed_bare_face": "each element's outermost atom lies at a depth of 0.0 Å for Al and 0.2 Å for Ni", "note": "The lattice lengths are the unstrained crystal's, and the bare levels the strained film's.", "bare_work_function_eV": 4.87}, "fit": "9 cells of NiAl(110) on 2 of CuGaTe₂(110), with [2-21] along [1-10], in 101.6 Å² and 196 atoms; the film is strained by −1.0% and −1.2% in the plane and +0.8% along its normal", "values": {"electron_barrier_eV": 0.6, "hole_barrier_eV": 0.6, "work_of_separation_J_per_m2": 1.18, "shortest_distance_across_A": 2.29, "interface_dipole_eV": 0.5}, "standard_errors": {}, "definitions": {"electron_barrier_eV": "The substrate's conduction edge less the Fermi level.", "hole_barrier_eV": "The Fermi level less the substrate's valence edge.", "work_of_separation_J_per_m2": "The energy to part the interface into two relaxed slabs, with the film still strained.", "shortest_distance_across_A": "The shortest distance between an atom of the substrate and one of the film.", "interface_dipole_eV": "How far joining raises the film's levels against the substrate's, from where a common vacuum level puts them."}, "search": ["the learned potential PET-MAD, with D3's dispersion, relaxed 32 placings, and has a work of separation of 1.20 J/m² for this one", "CuGaTe₂ ends, before relaxing and in one cell of its face, in CuGaTe₂, CuGaTe₂ at 2.2 Å", "NiAl ends, before relaxing and in one cell of its face, in NiAl, NiAl at 2.0 Å"], "other_endings": [], "bonding": "shortest distance across 2.29 Å (Ni–Ga, the film's atom first); contacts within 1.17 times their covalent radii and 0.7 Å of both atoms' shortest: Ni–Ga 3.0 per nm² at 2.29–2.43 Å, Ni–Cu 3.9 per nm² at 2.49–2.99 Å, Ni–Te 4.9 per nm² at 2.52–2.91 Å, Al–Cu 3.9 per nm² at 2.52–2.89 Å, Al–Te 3.9 per nm² at 2.75–2.95 Å, Al–Ga 2.0 per nm² at 2.79–2.83 Å", "structure": {"cell_A": [[4.911, 6.925, 0.0], [-9.765, 6.925, 0.0], [0.0, 0.0, 48.0]], "symbols": "Te Cu Ga Te Te Cu Ga Te Te Cu Ga Te Te Cu Ga Te Te Cu Ga Te Te Cu Ga Te Te Cu Ga Te Te Cu Ga Te Te Cu Ga Te Te Cu Ga Te Te Cu Ga Te Te Cu Ga Te Te Cu Ga Te Te Cu Ga Te Te Cu Ga Te Te Cu Ga Te Te Cu Ga Te Te Cu Ga Te Te Cu Ga Te Te Cu Ga Te Te Cu Ga Te Te Cu Ga Te Ni Al Ni Al Ni Al Ni Al Ni Al Ni Al Ni Al Ni Al Ni Al Ni Al Ni Al Ni Al Ni Al Ni Al Ni Al Ni Al Ni Al Ni Al Ni Al Ni Al Ni Al Ni Al Ni Al Ni Al Ni Al Ni Al Ni Al Ni Al Ni Al Ni Al Ni Al Ni Al Ni Al Ni Al Ni Al Ni Al Ni Al Ni Al Ni Al Ni Al Ni Al Ni Al Ni Al Ni Al Ni Al Ni Al Ni Al Ni Al Ni Al Ni Al Ni Al Ni Al Ni Al Ni Al", "substrate_atoms": 88, "positions_from_the_learned_potential_A": [[-0.09, 2.7, 7.3], [2.1, 3.82, 7.99], [4.43, 7.13, 7.96], [2.34, 6.11, 7.02], [-6.1, 9.44, 9.46], [1.43, 6.84, 9.31], [-3.67, 10.45, 9.5], [-1.1, 6.15, 9.56], [2.49, 6.08, 11.55], [-0.0, 0.01, 11.61], [-7.31, 10.37, 11.61], [-0.03, 2.58, 11.66], [-1.23, 6.02, 13.69], [-1.21, 3.46, 13.73], [-6.1, 6.92, 13.73], [-6.06, 9.56, 13.78], [0.04, 2.64, 15.81], [2.46, 3.46, 15.86], [0.0, 0.0, 15.86], [2.43, 6.02, 15.91], [-6.12, 9.48, 17.93], [-6.1, 6.92, 17.98], [-1.21, 3.46, 17.98], [-1.18, 6.1, 18.03], [2.49, 6.1, 20.05], [0.0, 0.0, 20.1], [2.46, 3.46, 20.1], [-0.02, 2.56, 20.15], [-1.23, 6.02, 22.18], [-1.21, 3.46, 22.22], [-6.1, 6.92, 22.22], [-6.06, 9.56, 22.27], [0.03, 2.64, 24.3], [2.44, 3.46, 24.33], [4.88, 6.94, 24.33], [2.41, 6.01, 24.4], [-6.18, 9.73, 26.53], [1.06, 6.94, 26.35], [-1.18, 3.3, 26.58], [-1.25, 5.95, 26.67], [2.3, 6.65, 28.65], [-4.77, 13.61, 28.69], [-5.43, 11.1, 28.83], [0.51, 2.41, 28.49], [-2.51, 9.63, 7.3], [-5.24, 3.82, 7.99], [-2.91, 7.13, 7.96], [-5.0, 6.11, 7.02], [1.24, 9.44, 9.46], [-5.91, 6.84, 9.31], [-1.24, 3.53, 9.5], [-8.44, 6.15, 9.56], [-4.85, 6.08, 11.55], [-2.43, 6.94, 11.61], [0.03, 10.37, 11.61], [-2.46, 9.5, 11.66], [-3.66, 12.94, 13.69], [-3.64, 10.39, 13.73], [1.24, 6.92, 13.73], [-3.63, 2.64, 13.78], [-2.39, 9.56, 15.81], [0.03, 10.39, 15.86], [-2.43, 6.92, 15.86], [-4.9, 6.02, 15.91], [1.22, 9.48, 17.93], [1.24, 6.92, 17.98], [-3.64, 10.39, 17.98], [-8.52, 6.1, 18.03], [-4.85, 6.1, 20.05], [-2.43, 6.92, 20.1], [0.03, 10.39, 20.1], [-2.45, 9.48, 20.15], [-3.66, 12.94, 22.18], [-3.64, 10.39, 22.22], [1.24, 6.92, 22.22], [-3.63, 2.64, 22.27], [-2.29, 9.51, 24.19], [-4.84, 3.54, 24.33], [-2.38, 6.87, 24.41], [-4.92, 6.09, 24.43], [1.22, 9.47, 26.36], [-6.17, 7.18, 26.37], [-3.69, 10.35, 26.19], [-8.5, 6.08, 26.47], [-5.23, 5.94, 28.39], [-2.52, 6.6, 28.84], [0.11, 10.18, 28.65], [-2.46, 9.17, 28.23], [0.15, 6.73, 40.83], [-2.3, 6.73, 40.98], [-1.49, 5.57, 38.84], [-0.67, 7.88, 38.9], [0.15, 6.73, 36.86], [-2.3, 6.73, 36.85], [-1.49, 5.57, 34.83], [-0.66, 7.88, 34.83], [0.16, 6.72, 32.81], [-2.29, 6.75, 32.82], [-1.47, 5.59, 30.89], [-0.66, 7.86, 30.76], [-1.48, 9.04, 40.83], [-3.92, 9.04, 40.98], [-3.11, 7.88, 38.84], [-2.29, 10.19, 38.9], [-1.48, 9.03, 36.86], [-3.92, 9.03, 36.85], [-3.11, 7.89, 34.83], [-2.29, 10.2, 34.83], [-1.46, 9.06, 32.8], [-3.91, 9.05, 32.82], [-3.08, 7.97, 30.83], [-2.24, 10.26, 30.75], [-3.12, 4.42, 40.83], [-5.57, 4.42, 40.98], [0.16, 10.19, 38.84], [-3.93, 5.57, 38.9], [-3.12, 4.42, 36.86], [-5.57, 4.42, 36.85], [0.16, 10.2, 34.84], [-3.94, 5.58, 34.84], [-3.13, 4.42, 32.84], [-5.56, 4.45, 32.83], [0.21, 10.16, 30.93], [-3.85, 5.59, 30.77], [-3.1, 11.34, 40.83], [-5.55, 11.34, 40.98], [-4.74, 10.19, 38.84], [-3.91, 12.5, 38.9], [-3.1, 11.34, 36.86], [-5.55, 11.34, 36.85], [-4.74, 10.19, 34.85], [-3.91, 12.5, 34.82], [-3.1, 11.37, 32.78], [-5.55, 11.35, 32.82], [-4.75, 10.19, 30.88], [-3.83, 12.49, 30.73], [-4.74, 6.73, 40.83], [-7.19, 6.73, 40.98], [-6.38, 5.57, 38.84], [-5.56, 7.88, 38.9], [-4.74, 6.73, 36.86], [-7.19, 6.73, 36.85], [-6.39, 5.58, 34.83], [-5.55, 7.88, 34.84], [-4.74, 6.75, 32.78], [-7.19, 6.74, 32.79], [-6.3, 5.61, 30.8], [-5.57, 7.92, 30.75], [-4.72, 13.65, 40.83], [2.59, 6.73, 40.98], [3.41, 5.57, 38.84], [-0.68, 0.96, 38.9], [-4.73, 13.65, 36.86], [2.59, 6.73, 36.85], [3.41, 5.57, 34.83], [-0.68, 0.95, 34.82], [-4.74, 13.63, 32.79], [2.59, 6.7, 32.79], [3.45, 5.5, 30.73], [-0.71, 0.97, 30.78], [-6.37, 9.04, 40.83], [0.95, 2.11, 40.98], [-8.0, 7.88, 38.84], [-7.18, 10.19, 38.9], [-6.37, 9.03, 36.86], [0.95, 2.11, 36.85], [-7.99, 7.88, 34.83], [-7.19, 10.2, 34.84], [-6.37, 9.04, 32.87], [0.95, 2.1, 32.81], [-8.03, 7.86, 30.82], [-7.19, 10.13, 30.81], [-1.49, 2.11, 40.83], [0.97, 9.04, 40.98], [1.78, 7.88, 38.84], [-2.31, 3.26, 38.9], [-1.5, 2.11, 36.86], [0.97, 9.03, 36.85], [1.79, 7.86, 34.84], [-2.31, 3.26, 34.84], [-1.49, 2.09, 32.78], [0.99, 9.02, 32.86], [1.78, 7.93, 30.83], [-2.31, 3.32, 30.76], [1.77, 4.42, 40.83], [-0.67, 4.42, 40.98], [0.14, 3.26, 38.84], [0.96, 5.57, 38.9], [1.77, 4.42, 36.86], [-0.67, 4.42, 36.85], [0.13, 3.25, 34.84], [0.96, 5.56, 34.83], [1.76, 4.41, 32.78], [-0.68, 4.41, 32.83], [0.12, 3.28, 30.83], [0.91, 5.55, 30.74]], "relaxed_positions_A": [[-0.09, 2.7, 7.3], [2.1, 3.82, 7.99], [4.43, 7.13, 7.96], [2.34, 6.11, 7.02], [-6.1, 9.44, 9.46], [1.43, 6.84, 9.31], [-3.67, 10.45, 9.5], [-1.1, 6.15, 9.56], [2.49, 6.08, 11.55], [0.0, 0.01, 11.61], [-7.31, 10.37, 11.61], [-0.03, 2.58, 11.66], [-1.23, 6.02, 13.69], [-1.21, 3.46, 13.73], [-6.1, 6.92, 13.73], [-6.06, 9.56, 13.78], [0.04, 2.64, 15.81], [2.46, 3.46, 15.86], [0.0, 0.0, 15.86], [2.43, 6.02, 15.91], [-6.12, 9.48, 17.93], [-6.1, 6.92, 17.98], [-1.21, 3.46, 17.98], [-1.18, 6.1, 18.03], [2.49, 6.1, 20.05], [0.0, 0.0, 20.1], [2.46, 3.46, 20.1], [-0.02, 2.56, 20.15], [-1.23, 6.02, 22.18], [-1.21, 3.46, 22.22], [-6.1, 6.92, 22.22], [-6.06, 9.56, 22.27], [0.05, 2.66, 24.3], [2.46, 3.48, 24.33], [4.88, 6.97, 24.32], [2.42, 6.02, 24.39], [-6.11, 9.77, 26.53], [1.06, 6.98, 26.31], [-1.11, 3.29, 26.61], [-1.22, 5.96, 26.67], [2.28, 6.68, 28.64], [-4.8, 13.57, 28.66], [-5.45, 11.06, 28.88], [0.6, 2.34, 28.53], [-2.51, 9.63, 7.3], [-5.24, 3.82, 7.99], [-2.91, 7.13, 7.96], [-5.0, 6.11, 7.02], [1.24, 9.44, 9.46], [-5.91, 6.84, 9.31], [-1.24, 3.53, 9.5], [-8.44, 6.15, 9.56], [-4.85, 6.08, 11.55], [-2.43, 6.94, 11.61], [0.03, 10.37, 11.61], [-2.46, 9.5, 11.66], [-3.66, 12.94, 13.69], [-3.64, 10.39, 13.73], [1.24, 6.92, 13.73], [-3.63, 2.64, 13.78], [-2.39, 9.56, 15.81], [0.03, 10.39, 15.86], [-2.43, 6.92, 15.86], [-4.9, 6.02, 15.91], [1.22, 9.48, 17.93], [1.24, 6.92, 17.98], [-3.64, 10.39, 17.98], [-8.52, 6.1, 18.03], [-4.85, 6.1, 20.05], [-2.43, 6.92, 20.1], [0.03, 10.39, 20.1], [-2.45, 9.48, 20.15], [-3.66, 12.94, 22.18], [-3.64, 10.39, 22.22], [1.24, 6.92, 22.22], [-3.63, 2.64, 22.27], [-2.27, 9.51, 24.16], [-4.84, 3.56, 24.34], [-2.37, 6.86, 24.42], [-4.91, 6.1, 24.43], [1.27, 9.49, 26.36], [-6.15, 7.22, 26.37], [-3.62, 10.4, 26.18], [-8.48, 6.12, 26.45], [-5.17, 5.96, 28.38], [-2.5, 6.63, 28.86], [0.14, 10.22, 28.64], [-2.36, 9.22, 28.17], [0.14, 6.72, 40.87], [-2.31, 6.72, 41.02], [-1.5, 5.57, 38.88], [-0.68, 7.88, 38.94], [0.14, 6.72, 36.9], [-2.31, 6.72, 36.89], [-1.5, 5.56, 34.88], [-0.67, 7.87, 34.86], [0.15, 6.71, 32.8], [-2.3, 6.74, 32.87], [-1.49, 5.58, 30.92], [-0.69, 7.84, 30.76], [-1.49, 9.03, 40.87], [-3.93, 9.03, 41.02], [-3.12, 7.88, 38.88], [-2.3, 10.18, 38.94], [-1.49, 9.03, 36.9], [-3.93, 9.03, 36.89], [-3.12, 7.88, 34.87], [-2.3, 10.19, 34.85], [-1.47, 9.06, 32.78], [-3.93, 9.04, 32.86], [-3.1, 7.92, 30.91], [-2.29, 10.23, 30.73], [-3.13, 4.42, 40.87], [-5.58, 4.42, 41.02], [0.15, 10.18, 38.88], [-3.94, 5.57, 38.94], [-3.13, 4.41, 36.9], [-5.58, 4.41, 36.89], [0.14, 10.19, 34.86], [-3.95, 5.57, 34.86], [-3.15, 4.41, 32.83], [-5.59, 4.44, 32.83], [0.18, 10.15, 30.93], [-3.87, 5.59, 30.79], [-3.11, 11.34, 40.87], [-5.56, 11.34, 41.02], [-4.75, 10.18, 38.88], [-3.92, 12.49, 38.94], [-3.11, 11.34, 36.9], [-5.56, 11.34, 36.89], [-4.75, 10.19, 34.9], [-3.92, 12.5, 34.84], [-3.13, 11.35, 32.77], [-5.57, 11.35, 32.83], [-4.77, 10.16, 30.91], [-3.84, 12.48, 30.73], [-4.75, 6.72, 40.87], [-7.2, 6.72, 41.02], [-6.39, 5.57, 38.88], [-5.57, 7.88, 38.94], [-4.76, 6.72, 36.9], [-7.2, 6.72, 36.89], [-6.4, 5.57, 34.86], [-5.56, 7.87, 34.86], [-4.76, 6.74, 32.8], [-7.2, 6.73, 32.8], [-6.31, 5.6, 30.79], [-5.59, 7.91, 30.77], [-4.74, 13.65, 40.87], [2.58, 6.72, 41.02], [3.39, 5.57, 38.88], [-0.7, 0.95, 38.94], [-4.74, 13.65, 36.9], [2.58, 6.72, 36.89], [3.4, 5.57, 34.87], [-0.69, 0.94, 34.84], [-4.75, 13.63, 32.77], [2.58, 6.69, 32.8], [3.43, 5.51, 30.68], [-0.74, 0.95, 30.77], [-6.38, 9.03, 40.87], [0.94, 2.11, 41.02], [-8.01, 7.88, 38.88], [-7.19, 10.18, 38.94], [-6.38, 9.03, 36.9], [0.94, 2.1, 36.89], [-8.0, 7.88, 34.86], [-7.2, 10.2, 34.86], [-6.39, 9.04, 32.88], [0.92, 2.09, 32.84], [-8.07, 7.86, 30.83], [-7.21, 10.13, 30.83], [-1.51, 2.11, 40.87], [0.96, 9.03, 41.02], [1.77, 7.88, 38.88], [-2.32, 3.26, 38.94], [-1.51, 2.1, 36.9], [0.96, 9.03, 36.89], [1.78, 7.86, 34.86], [-2.32, 3.25, 34.86], [-1.52, 2.08, 32.77], [0.97, 9.01, 32.87], [1.75, 7.91, 30.85], [-2.33, 3.3, 30.75], [1.76, 4.42, 40.87], [-0.68, 4.42, 41.02], [0.13, 3.26, 38.88], [0.95, 5.57, 38.94], [1.76, 4.41, 36.9], [-0.69, 4.41, 36.89], [0.11, 3.24, 34.88], [0.95, 5.56, 34.85], [1.74, 4.39, 32.78], [-0.7, 4.4, 32.85], [0.09, 3.24, 30.83], [0.89, 5.53, 30.74]], "largest_force_eV_per_A": 0.03}, "notes_on_the_results": {"warnings": ["The joined cell has rearranged, moving an atom of Ga in CuGaTe₂ by 2.0 Å, and another search could end elsewhere."]}, "run_times": ["structure search with the learned potential PET-MAD and D3 (196 atoms): 378 s on 16 vCPUs (AMD EPYC).", "r²SCAN+rVV10 potentials and edges of a bulk crystal in our DFT code (8 atoms): 8 s on 16 vCPUs (AMD EPYC).", "HSE06 band edges of a bulk crystal in our DFT code (8 atoms): 24 s on 16 vCPUs (Intel Xeon).", "r²SCAN+rVV10 relaxation of a slab in our DFT code, 3 runs (88 to 196 atoms): 66 to 1,014 s each on 16 vCPUs (AMD EPYC).", "r²SCAN+rVV10 single point of a slab in our DFT code (196 atoms): 671 s on 60 vCPUs (Intel Xeon).", "r²SCAN+rVV10 single point of a slab in our DFT code, 2 runs (88 to 108 atoms): 81 to 181 s each on 16 vCPUs (AMD EPYC)."]}